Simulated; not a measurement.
{"material": "Fd-3m LaNi₂(110) on Fm-3m HfO₂(110)", "family": "metals on semiconductors and insulators", "design": {"substrate": "HfO2 Fm-3m", "film": "LaNi2", "fit": 1}, "method": "One abrupt interface between two stoichiometric slabs in vacuum, at 0 K, with the film strained to the substrate. Indices are on the axes of each space group's standard setting. Each crystal was relaxed beforehand in r²SCAN+rVV10 in VASP. The learned potential PET-MAD ranked its faces and endings, and with D3 chose the arrangement, and but for magnetic metals and some other magnets set the film's thinning and inner displacements and each slab's far face, which DFT holds as they are. r²SCAN+rVV10 in our DFT code (PAW, 480 eV, dipole correction) relaxed up to 6 Å on each side of the interface, and the same atoms of each slab alone, for up to three pairs of endings. The values are those of the pair with the highest work of separation less the cost of its two cuts, which is the potential's less what the bare slabs gain in DFT. Band edges are those of the unstrained bulk crystals in HSE06, plus any spin–orbit shift from r²SCAN in VASP, lined up by the atoms' potentials in each slab's middle, and followed to the interface along any field there.", "check_against_measurements": {"summary": "The barriers were compared with published measurements on 249 pairs, whatever face was measured and with a pair's two barriers related by its measured gap, and were 0.45 eV off for electrons and 0.53 for holes (root mean square), with the largest misses on wide gaps. Their differences between two substrates under one metal beat predicting none, though for electrons only narrowly without the gaps of over 5 eV, but those between two metals on one substrate didn't: they were 0.44 eV off against 0.38, though 70% of those measured at 0.2 eV or more had the right sign. The works were compared with those of 62 pairs, mostly from liquid drops on ceramics or glass and then raised by 28% (the median by which the solid metals' calculated surface energies exceed their liquids' measured surface tensions), and were 0.76 J/m² too high on average, most of all on nitrides, SiC and diamond, and their differences were worse than predicting none (1.04 against 0.54 J/m²). The dipole is unchecked. Where two metals' barriers were calculated to differ by 0.65 eV or more, the measured difference was typically a third of that, so a ranking of metals is the calculation's, and may not hold in real contacts. The 25 electron barriers that were calculated at 0.6 eV or less, with 1.5 eV or more for holes, were 0.5 eV too low on average. About a fifth of the library was added after this comparison: most of its magnets, ordered alloys and semimetals, every crystal of over 24 atoms, and those with Pr, Nd or a noble gas. Eleven electron barriers with those metals, seven of them Cr's, were then 0.77 eV off, or 0.43 without Cr on BN, which was 2.2 eV too low. Three more were stopped unfinished.", "properties": {"electron barrier": {"bar": "missed, with an error in a change of substrate of 0.63 eV, against a bar of 0.40 and 1.31 for predicting no change", "least_change_taken_as_resolved": "0.65 eV"}, "hole barrier": {"bar": "missed, with an error in a change of substrate of 0.80 eV, against a bar of 0.40 and 1.71 for predicting no change", "least_change_taken_as_resolved": "0.8 eV"}}, "failed": {"a barrier's change between two metals on one substrate": "an error of 0.44 eV, against a bar of 0.40 and 0.38 for predicting no change", "work of separation": "an error in a change of 1.04 J/m², against a bar of 0.45 and 0.54 for predicting no change"}}, "known_limit": "Against measurements of liquid metals on crystals with a gap, this method's works of separation did worse than predicting no change. They are those of ideal, clean faces, and can be many times the measured ones, above all on diamond, SiC and nitrides. Our DFT code often warns that a k-mesh, which is shifted off Γ, lacks the crystal's symmetry. For 107 bulk crystals with that warning, the HSE06 gaps were within 0.1 eV of VASP's. Its effect on the slabs is untested.", "warnings": ["Nothing tests how far the two crystals would react in time, or whether this interface could be grown. Other faces, endings or oxygen contents can give very different values."], "caution": "Some of these results are doubtful; see the notes after them.", "substrate": {"formula": "HfO2", "space_group": "Fm-3m", "lattice_lengths_A": [5.038, 5.038, 5.038], "face": "(110)", "cells_in_the_ending": 1, "outer_planes_before_relaxing": "HfO₂, HfO₂ at 1.8 Å", "on_the_relaxed_bare_face": "each element's outermost atom lies at a depth of 0.0 Å for O and 0.3 Å for Hf", "hse06_gap_eV": 5.43, "r2scan_rvv10_gap_without_spin_orbit_coupling_eV": 4.29, "spin_orbit_coupling_included": true, "bare_ionisation_energy_eV": 6.62, "bare_electron_affinity_eV": 1.19}, "film": {"formula": "LaNi2", "space_group": "Fd-3m", "lattice_lengths_A": [7.277, 7.277, 7.277], "face": "(110)", "cells_in_the_ending": 1, "outer_planes_before_relaxing": "Ni₂, La₂Ni₂ at 1.3 Å, Ni₂ at 2.6 Å", "on_the_relaxed_bare_face": "each element's outermost atom lies at a depth of 0.0 Å for La and 0.9 Å for Ni", "note": "The lattice lengths are the unstrained crystal's, and the bare levels the strained film's.", "bare_work_function_eV": 2.7}, "fit": "1 cell of LaNi₂(110) on 2 of HfO₂(110), with [1-10] along [001], in 35.9 Å² and 96 atoms; the film is strained by −2.1% and −2.1% in the plane and +2.9% along its normal", "values": {"electron_barrier_eV": 1.52, "hole_barrier_eV": 3.92, "work_of_separation_J_per_m2": 1.97, "shortest_distance_across_A": 1.91, "interface_dipole_eV": 0.0}, "standard_errors": {}, "definitions": {"electron_barrier_eV": "The substrate's conduction edge less the Fermi level.", "hole_barrier_eV": "The Fermi level less the substrate's valence edge.", "work_of_separation_J_per_m2": "The energy to part the interface into two relaxed slabs, with the film still strained.", "shortest_distance_across_A": "The shortest distance between an atom of the substrate and one of the film.", "interface_dipole_eV": "How far joining raises the film's levels against the substrate's, from where a common vacuum level puts them."}, "search": ["the learned potential PET-MAD, with D3's dispersion, relaxed 32 placings of 2 pairs of endings, and has a work of separation of 2.18 J/m² for this one", "HfO₂ ends, before relaxing and in one cell of its face, in HfO₂, HfO₂ at 1.8 Å", "LaNi₂ ends, before relaxing and in one cell of its face, in Ni₂, La₂Ni₂ at 1.3 Å, Ni₂ at 2.6 Å"], "other_endings": ["in the same DFT with LaNi₂ ending in La₂Ni₂, Ni₂ at 1.3 Å, La₂Ni₂ at 2.6 Å, which ranks 0.29 J/m² behind: electron barrier 0.19 eV, hole barrier 5.24 eV, dipole +1.33 eV and work of separation 1.69 J/m², with a bare work function of 2.71 eV for LaNi₂ and La–O nearest across (its joined cell's furthest atom, of O, moved 2.31 Å; less sure, for charge in r²SCAN's own bands, a rearranged joined cell and the start of a reaction or of mixing)"], "bonding": "shortest distance across 1.91 Å (Ni–O, the film's atom first); contacts within 1.17 times their covalent radii and 0.7 Å of both atoms' shortest: Ni–O 5.6 per nm² at 1.91–1.94 Å, La–O 5.6 per nm² at 2.43–2.62 Å, Ni–Hf 2.8 per nm² at 3.07 Å", "structure": {"cell_A": [[0.0, 5.038, 0.0], [-7.125, 0.0, 0.0], [0.0, 0.0, 44.8]], "symbols": "Hf O O Hf O O Hf O O Hf O O Hf O O Hf O O Hf O O Hf O O Hf O O Hf O O Hf O O Hf O O Hf O O Hf O O Hf O O Hf O O Hf O O Hf O O Hf O O Hf O O Hf O O Hf O O La La Ni Ni Ni Ni La La Ni Ni Ni Ni La La Ni Ni Ni Ni La La Ni Ni Ni Ni La La Ni Ni Ni Ni", "substrate_atoms": 66, "positions_from_the_learned_potential_A": [[-7.12, 5.03, 6.86], [-1.78, 1.21, 6.61], [-1.78, 3.82, 6.6], [-1.78, 2.52, 8.26], [-7.12, 3.76, 8.43], [-3.56, 1.26, 8.43], [-3.56, 0.0, 10.28], [-1.78, 1.26, 10.21], [-1.78, 3.78, 10.21], [-1.78, 2.52, 12.0], [-3.56, 3.78, 12.0], [-0.0, 1.26, 12.0], [-3.56, 0.0, 13.78], [-1.78, 1.26, 13.78], [-1.78, 3.78, 13.78], [-1.78, 2.52, 15.56], [-3.56, 3.78, 15.56], [-3.56, 1.26, 15.56], [-3.56, 0.0, 17.34], [-1.78, 1.26, 17.34], [-1.78, 3.78, 17.34], [-1.78, 2.52, 19.12], [-3.56, 3.78, 19.12], [-3.56, 1.26, 19.12], [-3.57, 0.03, 20.85], [-1.83, 1.4, 20.95], [-1.78, 3.92, 20.93], [-1.8, 2.52, 22.73], [-3.52, 3.68, 22.77], [-3.61, 1.16, 22.78], [-3.51, 5.0, 24.46], [-1.72, 1.32, 24.48], [-1.74, 3.88, 24.64], [-3.56, 5.03, 6.86], [-5.34, 1.21, 6.61], [-5.34, 3.82, 6.6], [-5.34, 2.52, 8.26], [-3.56, 3.76, 8.43], [-7.12, 1.26, 8.43], [-0.0, 0.0, 10.28], [-5.34, 1.26, 10.21], [-5.34, 3.78, 10.21], [-5.34, 2.52, 12.0], [0.0, 3.78, 12.0], [-3.56, 1.26, 12.0], [0.0, 0.0, 13.78], [-5.34, 1.26, 13.78], [-5.34, 3.78, 13.78], [-5.34, 2.52, 15.56], [0.0, 3.78, 15.56], [0.0, 1.26, 15.56], [0.0, 0.0, 17.34], [-5.34, 1.26, 17.34], [-5.34, 3.78, 17.34], [-5.34, 2.52, 19.12], [0.0, 3.78, 19.12], [0.0, 1.26, 19.12], [-7.12, 0.01, 20.82], [-5.3, 1.4, 20.92], [-5.35, 3.91, 20.97], [-5.32, 2.49, 22.77], [-0.02, 3.65, 22.72], [-7.1, 1.18, 22.6], [-0.0, 5.03, 24.23], [-5.49, 1.35, 24.57], [-5.32, 3.91, 24.49], [-5.95, 1.42, 38.18], [-1.29, 3.93, 38.2], [-3.61, 0.15, 37.62], [-3.61, 2.67, 37.62], [-5.53, 3.93, 36.67], [-1.7, 1.41, 36.68], [-2.64, 3.93, 35.23], [-4.59, 1.41, 35.23], [-0.05, 2.67, 35.41], [-0.05, 0.15, 35.41], [-1.81, 1.41, 33.96], [-5.42, 3.93, 33.96], [-6.25, 1.41, 32.66], [-0.97, 3.93, 32.66], [-3.61, 0.15, 32.66], [-3.61, 2.67, 32.66], [-5.39, 3.93, 31.37], [-1.84, 1.42, 31.36], [-2.65, 3.94, 30.05], [-4.61, 1.42, 30.01], [-0.05, 2.68, 30.0], [-0.05, 0.16, 30.01], [-1.73, 1.39, 28.76], [-5.49, 3.97, 28.77], [-5.92, 1.51, 26.95], [-1.2, 3.85, 27.12], [-3.59, 0.15, 27.53], [-3.59, 2.68, 27.64], [-5.38, 3.99, 26.4], [-1.84, 1.34, 26.37]], "relaxed_positions_A": [[-7.12, 5.03, 6.86], [-1.78, 1.21, 6.61], [-1.78, 3.82, 6.6], [-1.78, 2.52, 8.26], [-7.12, 3.76, 8.43], [-3.56, 1.26, 8.43], [-3.56, 0.0, 10.28], [-1.78, 1.26, 10.21], [-1.78, 3.78, 10.21], [-1.78, 2.52, 12.0], [-3.56, 3.78, 12.0], [0.0, 1.26, 12.0], [-3.56, 0.0, 13.78], [-1.78, 1.26, 13.78], [-1.78, 3.78, 13.78], [-1.78, 2.52, 15.56], [-3.56, 3.78, 15.56], [-3.56, 1.26, 15.56], [-3.56, 0.0, 17.34], [-1.78, 1.26, 17.34], [-1.78, 3.78, 17.34], [-1.78, 2.52, 19.12], [-3.56, 3.78, 19.12], [-3.56, 1.26, 19.12], [-3.57, 0.03, 20.89], [-1.83, 1.45, 20.95], [-1.77, 3.97, 20.88], [-1.8, 2.51, 22.78], [-3.52, 3.65, 22.71], [-3.63, 1.13, 22.77], [-3.52, 4.98, 24.47], [-1.73, 1.29, 24.45], [-1.77, 3.85, 24.61], [-3.56, 5.03, 6.86], [-5.34, 1.21, 6.61], [-5.34, 3.82, 6.6], [-5.34, 2.52, 8.26], [-3.56, 3.76, 8.43], [-7.12, 1.26, 8.43], [-0.0, 0.0, 10.28], [-5.34, 1.26, 10.21], [-5.34, 3.78, 10.21], [-5.34, 2.52, 12.0], [0.0, 3.78, 12.0], [-3.56, 1.26, 12.0], [0.0, 0.0, 13.78], [-5.34, 1.26, 13.78], [-5.34, 3.78, 13.78], [-5.34, 2.52, 15.56], [0.0, 3.78, 15.56], [0.0, 1.26, 15.56], [0.0, 0.0, 17.34], [-5.34, 1.26, 17.34], [-5.34, 3.78, 17.34], [-5.34, 2.52, 19.12], [0.0, 3.78, 19.12], [0.0, 1.26, 19.12], [-7.12, 0.02, 20.85], [-5.3, 1.44, 20.91], [-5.35, 3.95, 20.93], [-5.33, 2.47, 22.82], [-0.03, 3.64, 22.7], [-7.09, 1.15, 22.62], [-0.01, 5.0, 24.27], [-5.48, 1.33, 24.58], [-5.31, 3.89, 24.44], [-5.96, 1.42, 38.25], [-1.3, 3.93, 38.27], [-3.63, 0.15, 37.69], [-3.63, 2.67, 37.69], [-5.54, 3.93, 36.74], [-1.71, 1.41, 36.75], [-2.65, 3.93, 35.3], [-4.6, 1.41, 35.3], [-0.06, 2.67, 35.48], [-0.07, 0.15, 35.48], [-1.82, 1.41, 34.03], [-5.43, 3.93, 34.03], [-6.27, 1.41, 32.73], [-0.99, 3.93, 32.73], [-3.63, 0.15, 32.73], [-3.62, 2.67, 32.73], [-5.41, 3.93, 31.41], [-1.86, 1.41, 31.41], [-2.67, 3.93, 30.11], [-4.66, 1.42, 30.04], [-0.08, 2.68, 30.05], [-0.08, 0.15, 30.05], [-1.77, 1.37, 28.8], [-5.49, 3.98, 28.79], [-5.89, 1.52, 26.97], [-1.23, 3.83, 27.18], [-3.6, 0.13, 27.53], [-3.6, 2.67, 27.62], [-5.38, 3.99, 26.37], [-1.86, 1.32, 26.36]], "largest_force_eV_per_A": 0.038}, "notes_on_the_results": {"warnings": ["Alone, the slab of LaNi₂ has rearranged, moving an atom of La by 2.1 Å. Its bare levels are that slab's, and the work is measured against it."]}, "run_times": ["structure search with the learned potential PET-MAD and D3 (96 atoms): 257 s on 16 vCPUs (Intel Xeon).", "r²SCAN+rVV10 potentials and edges of a bulk crystal in our DFT code (3 atoms): 7 s on 16 vCPUs (Intel Xeon).", "HSE06 band edges of a bulk crystal in our DFT code (3 atoms): 8 s on 16 vCPUs (Intel Xeon).", "r²SCAN+rVV10 relaxation of a slab in our DFT code, 2 runs (66 to 96 atoms): 54 to 1,010 s each on 16 vCPUs (AMD EPYC, Intel Xeon).", "r²SCAN+rVV10 single point of a slab in our DFT code, 2 runs (66 to 96 atoms): 100 to 468 s each on 16 vCPUs (AMD EPYC).", "r²SCAN+rVV10 relaxation of a slab in our DFT code (30 atoms): 129 s on 16 vCPUs (AMD EPYC).", "r²SCAN+rVV10 single point of a slab in our DFT code, 3 runs (30 to 96 atoms): 159 to 828 s each on 16 vCPUs (AMD EPYC).", "r²SCAN+rVV10 relaxation of a slab in our DFT code, 2 runs (30 to 96 atoms): 92 to 1,354 s each on 16 vCPUs (AMD EPYC)."]}